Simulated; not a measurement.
{"formula": "Fr2GaCl5", "space_group": "I4mm", "property": "effective masses", "method": {"name": "r²SCAN+rVV10 without spin–orbit coupling or phonons, as the bare bands' conductivity masses, averaged over each edge's carriers at 300 K", "program": "The DFT code and BoltzTraP2 26.3.1"}, "notes": ["A carrier's mass is the harmonic mean over directions.", "The distance to the next band is the least at one k-point, among the states within 0.1 eV of the edge.", "Values are capped at 50 mₑ. A heavier mass is only rough, and the interpolation's noise can make it far too light.", "The remaining notes are on the crystal's structure and ground state.", "Nearly all the compounds of Fr from which the hull is built are copies of like elements' compounds, so a missing competing phase is likelier than usual.", "The gap of a halide in r²SCAN+rVV10 is typically 25 to 35% too narrow, by our tests."], "caution": "Some of these results are doubtful; see the notes after them.", "values": {"electron_mass_mₑ": 0.66, "electron_masses_by_direction_mₑ": {"in the ab plane": 0.6, "along c": 0.86}, "electron_density_of_states_mass_mₑ": 0.65, "effective_density_of_conduction_states_at_300_K_per_cm3": 1.3e+19, "conduction_bottom_at": "Γ", "distance_to_the_next_conduction_band_eV": 1.54, "hole_mass_mₑ": 5.8, "hole_masses_by_direction_mₑ": {"in the ab plane": 3.9, "along c": "over 50"}, "hole_density_of_states_mass_mₑ": 7.0, "effective_density_of_valence_states_at_300_K_per_cm3": 4.7e+20, "valence_top_at": "Γ", "distance_to_the_next_valence_band_eV": 0.29}, "structure": {"cell": {"a": 7.509, "c": 9.826}, "sites": [["Fr", "4b", 0, 0.5, 0], ["Ga", "2a", 0, 0, 0.204], ["Cl", "2a", 0, 0, 0.9782], ["Cl", "8c", 0.2145, 0.2145, 0.2543]], "relaxed_in": "r²SCAN+rVV10", "starting_structure": "a guess, made by putting other elements into another crystal's structure, with its cell estimated from like compounds, by learned potentials and a fit to DFT's volumes"}, "ground_state": {"method": "r²SCAN+rVV10", "program": "dft", "energy_above_hull_meV_per_atom": 36, "magnetic_order": "none"}, "notes_on_the_results": {"notes": ["Holes, whose edge lies at Γ: 3.87 mₑ in the ab plane and 230 along c, with a harmonic mean of 5.75. Their density-of-states mass, with all bands and valleys, is 7.04 mₑ. At the edge's own wavevector, the next band lies 0.36 eV lower. Among the states within 0.1 eV of the edge, that vertical distance falls to about 0.29 eV."], "on_the_method": {"known_error": "We have no test on bands as narrow as its holes', whose masses depend strongly on the functional, and whose real carriers often hop as small polarons, while in our tests the electrons' masses of 12 semiconductors were 8% off HSE06's."}}, "run_times": {"this_property": ["r²SCAN+rVV10 single point with band energies, 2 runs (8 atoms, 45 k-points): 43 s (bands at 27 k-points) and 64 s (bands at 54 k-points) on 4 vCPUs (Intel Xeon).", "r²SCAN+rVV10 single point with band energies, 3 runs (8 atoms, 45 k-points): from 23 s to 52 s (both of those: bands at 320 k-points) on 16 vCPUs, summing to 1.8 min.", "BoltzTraP2, band interpolation and Boltzmann transport (8 atoms, 5 bands, 187 irreducible k-points): 3 s on 4 vCPUs (AMD EPYC).", "Together these used 37 vCPU-minutes."]}}